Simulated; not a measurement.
{"formula": "Ba5Ru2O10", "space_group": "C222_1", "property": "effective masses", "method": {"name": "r²SCAN without spin–orbit coupling or phonons, as the bare bands' conductivity masses, averaged over each edge's carriers at 300 K", "program": "The DFT code and BoltzTraP2 26.3.1", "known_error": "We have no test on magnets or on bands as narrow as its electrons' and holes', whose masses depend strongly on the functional, and whose real carriers often hop as small polarons."}, "notes": ["A carrier's mass is the harmonic mean over directions.", "The distance to the next band is the least at one k-point, among the states within 0.1 eV of the edge.", "The masses are averaged over magnetic domains.", "The moments are held in their order, which a real crystal may have lost at 300 K. Another order, even of nearly the same energy, can halve or double a heavy mass.", "Values are capped at 50 mₑ. A heavier mass is only rough, and the interpolation's noise can make it far too light.", "The remaining notes are on the crystal's structure and ground state.", "r²SCAN can choose the wrong magnetic order, or give one to a crystal that really has none."], "caution": "Some of these results are doubtful; see the notes after them.", "values": {"electron_mass_mₑ": 4.8, "electron_masses_by_direction_mₑ": {"along b": 2.2, "along a": 6.3, "along c": "over 50"}, "electron_density_of_states_mass_mₑ": 6.8, "effective_density_of_conduction_states_at_300_K_per_cm3": 4.5e+20, "distance_to_the_next_conduction_band_of_its_spin_eV": 0.0, "hole_mass_mₑ": 18, "hole_masses_by_direction_mₑ": {"along c": 14, "along b": 15, "along a": 32}, "hole_density_of_states_mass_mₑ": 9.6, "effective_density_of_valence_states_at_300_K_per_cm3": 7.5e+20, "distance_to_the_next_valence_band_of_its_spin_eV": 0.0}, "structure": {"cell": {"a": 5.976, "b": 10.368, "c": 17.887}, "sites": [["Ba", "4b", 0, 0.1651, 0.25], ["Ba", "8c", 0.0038, 0.4985, 0.1346], ["Ba", "8c", 0.0288, 0.1625, 0.4851], ["Ru", "8c", 0.0028, 0.168, 0.8262], ["O", "4a", 0.6194, 0, 0], ["O", "4b", 0, 0.6843, 0.25], ["O", "8c", 0.0171, 0.0131, 0.8817], ["O", "8c", 0.2216, 0.095, 0.748], ["O", "8c", 0.2242, 0.2465, 0.6156], ["O", "8c", 0.2386, 0.2429, 0.8817]], "relaxed_in": "r²SCAN", "starting_structure": "a guess, made by putting other elements into another crystal's structure, and relaxing or resizing it with learned potentials"}, "ground_state": {"method": "r²SCAN", "program": "dft", "energy_above_hull_meV_per_atom": 0, "magnetic_order": "antiferromagnetic"}, "notes_on_the_results": {"notes": ["Electrons: 2.18 mₑ along b, 6.34 along a and 150 along c, with a harmonic mean of 4.81. Their density-of-states mass, with all bands and valleys, is 6.80 mₑ. At the edge's own wavevector, the next band of its spin lies 0.01 eV higher. Among the states within 0.1 eV of the edge, that vertical distance falls to zero.", "The gap of these bands, 1.39 eV, is well under HSE06's, 2.58, so their edges may be other states than the real ones, or have other shapes.", "The magnetic cell is twice as large as the crystal's primitive cell. That folds the bands, so the next band can be the same one, brought from another wavevector.", "A check of the slopes at some points suggests that the interpolation makes the holes about 13% too heavy.", "The remaining notes are on the crystal's structure and ground state.", "The crystal's relaxation began in space group Cmc2_1 with 34 atoms in the primitive cell, and didn't keep that symmetry.", "Without a U, the gap in r²SCAN of a compound with moments on an open d shell can be several times too narrow.", "The ground state leaves out spin–orbit coupling, which is strong on Ru, and can change or remove the moments, and with them the order and any gap."]}, "run_times": {"this_property": ["r²SCAN single point with band energies, 8 runs (68 atoms, 40 k-points, spin-polarised): from 1.7 min (bands at 2 k-points) to 13 min (bands at 160 k-points) on 16 vCPUs (AMD EPYC), summing to 71 min.", "BoltzTraP2, band interpolation and Boltzmann transport (68 atoms, 54 bands, 212 irreducible k-points): 7 s on 4 vCPUs (AMD EPYC).", "Together these used 19 vCPU-hours."]}}